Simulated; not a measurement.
{"series": "Wet etching by water, helped by NH₃, with 3 further water molecules: Si(OSiH₃)₂R–OSiH₃", "what_changes": "the group R on the centre", "about": "These values are gathered from the members' own records, and the series may have further members that aren't given here. A pair of members is compared in the methods that have both. The methods disagree on it if two put it in opposite orders, each by more than any stated margin, and it's otherwise too close to tell if one is within that margin. Signs are counted likewise. A percentage is null where the mean size is within the margin. Agreement between methods doesn't show that they're right.", "quantities": [{"quantity": "the free-energy barrier at 25 °C, in kJ/mol, as the largest rise from the separate reactants, their complex or an intermediate", "methods_and_checks": ["Each cluster is a free molecule, whose name gives the bond that breaks after a dash, or as atoms 1 and 2 of its SMILES, and one step's rate isn't a film's etch rate. The functionals' values are def2-TZVPD single points by PySCF 2.15.1, in SMD water unless another continuum is named, on B3LYP-D4's structures, which a learned potential proposed, and with B3LYP-D4's vibrations. Any CCSD(T) is Psi4 1.11's DLPNO, with MP2's correction to the basis limit and ωB97M-V's solvation. The separate reactants are the cluster alone, and the etchant with its waters, each at 1 mol/L but for water, which is pure. Every method's barrier is along the path whose top is the lowest found by ωB97M-V, though it may start from a minimum beside that path, and every method's highest free energy is on that same path, which needn't be the lowest by the other methods. These calculations missed their check against measurements. ωB97M-V's barriers are 13 kJ/mol (17%) off on average for molecules in water, and order 49 of 53 clearly different pairs rightly, but its differences are about as far off as the measured ones are large. Against films' etch rates it's 27 kJ/mol (30%) off for Si, Ge and their compounds, and 44 (54%) too low for metals' oxides. It orders only 24 of 35 clear pairs of films rightly, and wrongly makes nitride faster than silica in dilute HF, and Ge slower than Si in H₂O₂.", "Water's own path also runs in such a bath, so a barrier above water's doesn't mean that this etchant slows the step."], "members": [{"member": "Si(OSiH₃)₂(OH)–OSiH₃", "note": "Associative.", "ωB97M-V": 58.6, "PBE0-D3(BJ)": 57.1, "r²SCAN-D4": 48.8, "LC-ωPBE-D3(BJ)": 59.0, "ωB97M-V in C-PCM": 62.6}, {"member": "Si(OSiH₃)₂F–OSiH₃", "note": "Associative.", "ωB97M-V": 54.8, "PBE0-D3(BJ)": 61.1, "ωB97M-V in C-PCM": 60.1}, {"member": "Si(OSiH₃)₂(CH₃)–OSiH₃", "note": "Associative.", "ωB97M-V": 75.0, "PBE0-D3(BJ)": 75.1, "r²SCAN-D4": 66.9, "LC-ωPBE-D3(BJ)": 76.7, "ωB97M-V in C-PCM": 80.5}]}, {"quantity": "the path's highest free energy above the separate reactants at 25 °C, in kJ/mol", "methods_and_checks": ["Each cluster is a free molecule, whose name gives the bond that breaks after a dash, or as atoms 1 and 2 of its SMILES, and one step's rate isn't a film's etch rate. The functionals' values are def2-TZVPD single points by PySCF 2.15.1, in SMD water unless another continuum is named, on B3LYP-D4's structures, which a learned potential proposed, and with B3LYP-D4's vibrations. Any CCSD(T) is Psi4 1.11's DLPNO, with MP2's correction to the basis limit and ωB97M-V's solvation. The separate reactants are the cluster alone, and the etchant with its waters, each at 1 mol/L but for water, which is pure. Every method's barrier is along the path whose top is the lowest found by ωB97M-V, though it may start from a minimum beside that path, and every method's highest free energy is on that same path, which needn't be the lowest by the other methods. These calculations missed their check against measurements. ωB97M-V's barriers are 13 kJ/mol (17%) off on average for molecules in water, and order 49 of 53 clearly different pairs rightly, but its differences are about as far off as the measured ones are large. Against films' etch rates it's 27 kJ/mol (30%) off for Si, Ge and their compounds, and 44 (54%) too low for metals' oxides. It orders only 24 of 35 clear pairs of films rightly, and wrongly makes nitride faster than silica in dilute HF, and Ge slower than Si in H₂O₂.", "Water's own path also runs in such a bath, so a barrier above water's doesn't mean that this etchant slows the step."], "members": [{"member": "Si(OSiH₃)₂(OH)–OSiH₃", "ωB97M-V": 58.6, "PBE0-D3(BJ)": 57.1, "r²SCAN-D4": 48.8, "LC-ωPBE-D3(BJ)": 59.0, "ωB97M-V in C-PCM": 62.6}, {"member": "Si(OSiH₃)₂F–OSiH₃", "ωB97M-V": 54.8, "PBE0-D3(BJ)": 61.1, "ωB97M-V in C-PCM": 60.1}, {"member": "Si(OSiH₃)₂(CH₃)–OSiH₃", "ωB97M-V": 75.0, "PBE0-D3(BJ)": 75.1, "r²SCAN-D4": 66.9, "LC-ωPBE-D3(BJ)": 76.7, "ωB97M-V in C-PCM": 80.5}]}]}